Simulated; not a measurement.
{"series": "H at the grain boundaries of Cu (fcc)", "what_changes": "the boundary", "about": "These values are gathered from the members' own records, and the series may have further members that aren't given here. A pair of members is compared in the methods that have both. The methods disagree on it if two put it in opposite orders, each by more than any stated margin, and it's otherwise too close to tell if one is within that margin. Signs are counted likewise. A percentage is null where the mean size is within the margin. Agreement between methods doesn't show that they're right.", "quantities": [{"quantity": "segregation energy, in eV: the guest's lowest form at the boundary less its lowest in the bulk, so negative where it's bound", "methods_and_checks": ["r²SCAN relaxations, from a learned potential's search, with the other methods as single points on those structures, scaled to their own lattices. They're at 0 K, with one guest in a small periodic cell. In our tests on 14 cases in metals, twice the area moved the lowest segregation energy by 0.04 eV on average (6% of the mean size, and at most 0.20 eV), and the change in the work of separation by 0.05 eV on average (5% of the mean size, and at most 0.39 eV). Harder searches on other potentials found a form over 0.05 eV lower, in the bulk or at the boundary, in none of 40 random cases, and on the faces in 1 of 40. This sort missed its lab check, of segregation energies in metals. Differences between guests' enthalpies in one metal were off by 0.43 eV, or 139% of their measured size. The median of three of our higher-energy boundaries stood for a polycrystal. Ours is the lowest site's energy at 0 K, while a measurement is made hot, and averages over many sites."], "members": [{"member": "Σ3 (111)[1-10] symmetric tilt boundary", "r²SCAN": -0.01, "PBEsol": -0.01, "RPBE": 0.0}, {"member": "Σ11 (113)[1-10] symmetric tilt boundary", "r²SCAN": -0.11, "PBEsol": -0.1, "RPBE": -0.08}, {"member": "Σ7 (111) twist boundary", "r²SCAN": -0.16, "PBEsol": -0.16, "RPBE": -0.11}, {"member": "Σ3 (112)[1-10] symmetric tilt boundary", "r²SCAN": -0.07, "PBEsol": -0.06, "RPBE": -0.05}, {"member": "Σ9 (114)[1-10] symmetric tilt boundary", "r²SCAN": -0.11, "PBEsol": -0.11, "RPBE": -0.08}, {"member": "Σ9 (111)/(-1-15)[1-10] asymmetric tilt boundary", "r²SCAN": -0.12, "PBEsol": -0.08, "RPBE": -0.08}, {"member": "Σ27 (115)[1-10] symmetric tilt boundary", "r²SCAN": -0.14, "PBEsol": -0.13, "RPBE": -0.1}, {"member": "Σ11 (332)[1-10] symmetric tilt boundary", "note": "In PBEsol, at the boundary, there's no value. Another form or spin state lies over 0.05 eV below r²SCAN's lowest there, in that method.", "r²SCAN": -0.18, "RPBE": -0.13}, {"member": "Σ5 (001) twist boundary", "r²SCAN": -0.19, "PBEsol": -0.14, "RPBE": -0.15}, {"member": "Σ13 (320)[001] symmetric tilt boundary", "r²SCAN": -0.26, "PBEsol": -0.25, "RPBE": -0.19}, {"member": "Σ9 (221)[1-10] symmetric tilt boundary", "r²SCAN": -0.2, "PBEsol": -0.18, "RPBE": -0.15}, {"member": "Σ19 (331)[1-10] symmetric tilt boundary", "r²SCAN": -0.26, "PBEsol": -0.23, "RPBE": -0.2}, {"member": "Σ13 (431)[-111] symmetric tilt boundary", "r²SCAN": -0.2, "PBEsol": -0.18, "RPBE": -0.16}, {"member": "Σ13 (510)[001] symmetric tilt boundary", "r²SCAN": -0.29, "PBEsol": -0.28, "RPBE": -0.23}, {"member": "Σ7 (321)[-111] symmetric tilt boundary", "r²SCAN": -0.16, "PBEsol": -0.15, "RPBE": -0.12}, {"member": "Σ5 (310)[001] symmetric tilt boundary", "r²SCAN": -0.23, "PBEsol": -0.21, "RPBE": -0.19}, {"member": "Σ17 (410)[001] symmetric tilt boundary", "r²SCAN": -0.27, "PBEsol": -0.26, "RPBE": -0.22}, {"member": "Σ5 (210)[001] symmetric tilt boundary", "r²SCAN": -0.28, "PBEsol": -0.26, "RPBE": -0.21}], "agreement": {"margin": 0.05, "all methods": {"on_each_member's_sign": {"agree": 16, "disagree": 0, "too_close_to_tell": 2}, "on_each_pair's_order": {"agree": 83, "disagree": 0, "too_close_to_tell": 70}}, "RPBE against r²SCAN": {"on_each_member's_sign": {"agree": 16, "disagree": 0, "too_close_to_tell": 2}, "on_each_pair's_order": {"agree": 87, "disagree": 0, "too_close_to_tell": 66}, "mean_difference": 0.0439, "mean_absolute_difference_as_percent_of_the_mean_size": 24.4, "mean_absolute_difference_in_changes_between_members_as_percent_of_their_mean_size": 19.7}, "PBEsol against r²SCAN": {"on_each_member's_sign": {"agree": 16, "disagree": 0, "too_close_to_tell": 1}, "on_each_pair's_order": {"agree": 83, "disagree": 0, "too_close_to_tell": 53}, "mean_difference": 0.0159, "mean_absolute_difference_as_percent_of_the_mean_size": 8.8, "mean_absolute_difference_in_changes_between_members_as_percent_of_their_mean_size": 15.7}}}, {"quantity": "change in the ideal work of separation, in eV for each guest, when the boundary is parted into two free faces, with the guest in its lowest form on or just under either face", "methods_and_checks": ["r²SCAN relaxations, from a learned potential's search, with the other methods as single points on those structures, scaled to their own lattices. They're at 0 K, with one guest in a small periodic cell. In our tests on 14 cases in metals, twice the area moved the lowest segregation energy by 0.04 eV on average (6% of the mean size, and at most 0.20 eV), and the change in the work of separation by 0.05 eV on average (5% of the mean size, and at most 0.39 eV). Harder searches on other potentials found a form over 0.05 eV lower, in the bulk or at the boundary, in none of 40 random cases, and on the faces in 1 of 40. This sort passed its lab check, of the sign of a guest's effect on cohesion in metals. Most of those measurements are loose, and the size of the change is unchecked."], "members": [{"member": "Σ3 (111)[1-10] symmetric tilt boundary", "r²SCAN": -0.76, "PBEsol": -0.67, "RPBE": -0.65}, {"member": "Σ11 (113)[1-10] symmetric tilt boundary", "r²SCAN": -0.67, "PBEsol": -0.58, "RPBE": -0.57}, {"member": "Σ7 (111) twist boundary", "r²SCAN": -0.61, "PBEsol": -0.52, "RPBE": -0.53}, {"member": "Σ3 (112)[1-10] symmetric tilt boundary", "r²SCAN": -0.74, "PBEsol": -0.65, "RPBE": -0.63}, {"member": "Σ9 (114)[1-10] symmetric tilt boundary", "r²SCAN": -0.66, "PBEsol": -0.56, "RPBE": -0.56}, {"member": "Σ9 (111)/(-1-15)[1-10] asymmetric tilt boundary", "r²SCAN": -0.64, "PBEsol": -0.59, "RPBE": -0.56}, {"member": "Σ27 (115)[1-10] symmetric tilt boundary", "r²SCAN": -0.65, "PBEsol": -0.56, "RPBE": -0.55}, {"member": "Σ11 (332)[1-10] symmetric tilt boundary", "note": "In PBEsol, at the boundary, there's no value. Another form or spin state lies over 0.05 eV below r²SCAN's lowest there, in that method.", "r²SCAN": -0.64, "RPBE": -0.56}, {"member": "Σ5 (001) twist boundary", "r²SCAN": -0.48, "PBEsol": -0.48, "RPBE": -0.39}, {"member": "Σ13 (320)[001] symmetric tilt boundary", "r²SCAN": -0.46, "PBEsol": -0.39, "RPBE": -0.4}, {"member": "Σ9 (221)[1-10] symmetric tilt boundary", "r²SCAN": -0.61, "PBEsol": -0.53, "RPBE": -0.53}, {"member": "Σ19 (331)[1-10] symmetric tilt boundary", "r²SCAN": -0.58, "PBEsol": -0.51, "RPBE": -0.5}, {"member": "Σ13 (431)[-111] symmetric tilt boundary", "r²SCAN": -0.59, "PBEsol": -0.51, "RPBE": -0.5}, {"member": "Σ13 (510)[001] symmetric tilt boundary", "r²SCAN": -0.43, "PBEsol": -0.35, "RPBE": -0.35}, {"member": "Σ7 (321)[-111] symmetric tilt boundary", "r²SCAN": -0.59, "PBEsol": -0.51, "RPBE": -0.51}, {"member": "Σ5 (310)[001] symmetric tilt boundary", "r²SCAN": -0.49, "PBEsol": -0.43, "RPBE": -0.4}, {"member": "Σ17 (410)[001] symmetric tilt boundary", "r²SCAN": -0.44, "PBEsol": -0.37, "RPBE": -0.37}, {"member": "Σ5 (210)[001] symmetric tilt boundary", "r²SCAN": -0.44, "PBEsol": -0.37, "RPBE": -0.37}], "agreement": {"margin": 0.05, "all methods": {"on_each_member's_sign": {"agree": 18, "disagree": 0}, "on_each_pair's_order": {"agree": 92, "disagree": 0, "too_close_to_tell": 61}}, "RPBE against r²SCAN": {"on_each_member's_sign": {"agree": 18, "disagree": 0}, "on_each_pair's_order": {"agree": 99, "disagree": 0, "too_close_to_tell": 54}, "mean_difference": 0.0861, "mean_absolute_difference_as_percent_of_the_mean_size": 14.8, "mean_absolute_difference_in_changes_between_members_as_percent_of_their_mean_size": 13.1}, "PBEsol against r²SCAN": {"on_each_member's_sign": {"agree": 17, "disagree": 0}, "on_each_pair's_order": {"agree": 85, "disagree": 0, "too_close_to_tell": 51}, "mean_difference": 0.0741, "mean_absolute_difference_as_percent_of_the_mean_size": 12.8, "mean_absolute_difference_in_changes_between_members_as_percent_of_their_mean_size": 18.2}}}]}